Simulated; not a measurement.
{"formula": "La2Ni8Sb", "space_group": "Amm2", "property": "magnetic ground state among collinear orders", "method": {"name": "r²SCAN", "program": "dft", "known_error": "On metals of V to Ni other than oxides and halides in our tests, it told rightly whether a magnet has a net moment or is an antiferromagnet in 82 of 96, made strong magnets' net moments 14% too large on average, and gave moments to 13 of 22 that have no magnetic order. Its competing phases and elements may have used any of our builds. Put on one zero, their energies agreed within 0.13 meV per atom in nine of ten, but about one magnetic run in fifty ended in another state."}, "notes": ["The moments are spins alone, and a site's is that within a sphere whose radius is about 0.4 of its atom's shortest bond.", "A label such as Ni3 counts that element's sites, in the structure's order.", "The values with spin–orbit coupling rest on a further run, with no atom moved and the spins started along c. All the others leave it out.", "Plain r²SCAN's moments in the antiferromagnetic metals that we tested were about right where the measured ones are large, but 1 to 2 μB too high where those are about 2 μB or less. Plain r²SCAN also gives moments, small or large, to many metals that have no magnetic order."], "caution": "Some of these results are doubtful; see the notes after them.", "structure": {"cell": {"a": 4.023, "b": 17.119, "c": 5.042}, "sites": [["La", "4d", 0, 0.1281, 0], ["Ni", "2a", 0, 0, 0.4376], ["Ni", "2b", 0.5, 0, 0.192], ["Ni", "4d", 0, 0.2102, 0.491], ["Ni", "4e", 0.5, 0.1274, 0.4729], ["Ni", "4e", 0.5, 0.2509, 0.2366], ["Sb", "2b", 0.5, 0, 0.7125]], "relaxed_in": "r²SCAN", "starting_structure": "a guess, made by putting other elements into a structure that a learned potential had relaxed, and scaling its cell"}, "values": {"magnetic_order": "antiferromagnetic", "kind_of_order_is_decided_in_this_method": false, "net_moment_μB_per_formula_unit": 0.0, "site_moments_μB": {"La": [0.04, -0.04], "Ni3": [0.26, -0.26], "Ni4": [0.22, -0.22], "Ni5": [0.36, -0.36]}, "with_spin_orbit": {"sizes_of_spin_moments_μB": {"Ni": {"from": 0.0, "to": 0.36}}}, "without_it_on_the_same_k_points": {"sizes_of_spin_moments_μB": {"Ni": {"from": 0.0, "to": 0.36}}}, "list_of_orders": [{"order": "the ground state's order (spins opposed in all of the Ni4–Ni4 pairs at 4.36 Å)", "energy_meV_per_magnetic_atom": -1.0}, {"order": "parallel spins", "energy_meV_per_magnetic_atom": 0}, {"order": "no moments", "energy_meV_per_magnetic_atom": 3.3}]}, "ground_state": {"method": "r²SCAN", "program": "dft", "energy_above_hull_meV_per_atom": 125}, "notes_on_the_results": {"notes": ["By their coarse meshes of k-points, the list's energies can be several meV off.", "The magnetic order is undecided, since the lowest states are too close to rank with confidence. One of them has a net moment of 1.2 μB per formula unit, and the values are for another. Spins are parallel out to 4.32 Å, and opposed in all of the Ni4–Ni4 pairs at 4.36 Å and in none of the Ni4–Ni5 pairs at 4.39 Å. DFT often gives a metal weak moments that the real one lacks, so this one's may not be real.", "This is the lowest state found from 46 collinear starts. The list's distances and energies, per magnetic atom, are from rougher runs with fewer k-points, on the structure relaxed from parallel spins. With the full k-points, and relaxed only where that promised a gain, this state lies 1.2 meV per magnetic atom below parallel spins. Relaxing this order promised next to no gain, so its structure is the one to which the parallel start relaxed. The atoms that count as magnetic here are 3/4 of the Ni."]}}